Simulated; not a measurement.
{"material": "P6₃/mmc MoSe₂(0001) on P2₁/c As₂Se₃(010)", "family": "junctions of semiconductors and insulators", "design": {"substrate": "As2Se3", "film": "MoSe2", "fit": 1}, "method": "One abrupt interface between two stoichiometric slabs in vacuum, at 0 K, with the film strained to the substrate. Each crystal was relaxed beforehand in r²SCAN+rVV10 in VASP. The learned potential PET-MAD ranked its faces and endings, and with D3 chose the arrangement, and but for a ferromagnet set the film's thinning and inner displacements and each slab's far face, which DFT holds as they are. r²SCAN+rVV10 in our DFT code (PAW, 480 eV, dipole correction) relaxed up to 6 Å on each side of the interface, and the same atoms of each slab alone, for up to three pairs of endings. The values are those of the pair with the highest work of separation less what its two cuts cost in the potential. Band edges are those of the unstrained bulk crystals in HSE06, plus any spin–orbit shift from r²SCAN in VASP, lined up by the atoms' potentials in each slab's middle, and followed to the interface along any field there.", "check_against_measurements": {"summary": "The valence offsets were compared with published measurements on 103 pairs, whatever face was measured, and the conduction offsets on 40, many of them derived from measured gaps. They were 0.91 and 0.93 eV off (root mean square). Half of the valence offsets were within 0.38 eV, but 19 missed by over 1 eV, and the worst by 3.9 eV. Sorted afterwards, those with a face that is said to be made neutral by a partly filled plane, or with a warning of a field, did no better than predicting no change, and those with a gap of over 6 eV were about 1.2 eV off. The work and the dipole are unchecked. About a fifth of the library was added after this comparison: most of its magnets, ordered alloys and semimetals, every crystal of over 24 atoms, and those with Pr, Nd or a noble gas.", "properties": {"valence offset": {"bar": "missed, with a mean error in a change of 0.92 eV, against a bar of 0.35 and 1.76 for predicting no change", "least_change_taken_as_resolved": "0.95 eV"}, "conduction offset": {"bar": "missed, with a mean error in a change of 0.70 eV, against a bar of 0.35 and 1.42 for predicting no change", "least_change_taken_as_resolved": "0.95 eV"}}}, "warnings": ["Nothing tests whether the two crystals would react, or whether this interface could be grown. Other faces, endings or oxygen contents can give very different values."], "substrate": {"formula": "As2Se3", "space_group": "P2_1/c", "lattice_lengths_A": [4.306, 9.982, 12.828], "face": "(010)", "cells_in_the_ending": 1, "outer_planes_before_relaxing": "Se₂, As₂Se at 1.0 Å, As₂Se at 2.2 Å, Se₂ at 3.0 Å", "hse06_gap_eV": 1.96, "spin_orbit_coupling_included": true, "bare_ionisation_energy_eV": 5.66, "bare_electron_affinity_eV": 3.69}, "film": {"formula": "MoSe2", "space_group": "P6_3/mmc", "lattice_lengths_A": [3.31, 3.31, 13.126], "face": "(0001)", "cells_in_the_ending": 1, "outer_planes_before_relaxing": "Se, Mo at 1.7 Å", "hse06_gap_eV": 1.4, "spin_orbit_coupling_included": true, "bare_ionisation_energy_eV": 5.39, "bare_electron_affinity_eV": 3.99}, "fit": "11 cells of MoSe₂(0001) on 2 of As₂Se₃(010), with [14-50] along [100], in 104.4 Å² and 232 atoms; the film is strained by +2.8% and −2.7% in the plane and +0.3% along its normal", "values": {"valence_offset_eV": 0.27, "conduction_offset_eV": -0.29, "work_of_separation_J_per_m2": 0.29, "shortest_distance_across_A": 3.28, "interface_dipole_eV": 0.0, "alignment": "straddling (type I), with the lower conduction edge in MoSe₂ and the higher valence edge in MoSe₂"}, "standard_errors": {}, "definitions": {"valence_offset_eV": "The film's valence edge less the substrate's.", "conduction_offset_eV": "The film's conduction edge less the substrate's.", "work_of_separation_J_per_m2": "The energy to part the interface into two relaxed slabs, with the film still strained.", "shortest_distance_across_A": "The shortest distance between an atom of the substrate and one of the film.", "interface_dipole_eV": "How far joining raises the film's levels against the substrate's, from where a common vacuum level puts them."}, "search": ["the learned potential PET-MAD, with D3's dispersion, relaxed 32 placings, and has a work of separation of 0.29 J/m² for this one", "As₂Se₃ ends, before relaxing and in one cell of its face, in Se₂, As₂Se at 1.0 Å, As₂Se at 2.2 Å, Se₂ at 3.0 Å", "MoSe₂ ends, before relaxing and in one cell of its face, in Se, Mo at 1.7 Å"], "other_endings": [], "bonding": "shortest distance across 3.28 Å (Se–Se, the film's atom first); contacts within 1.17 times their covalent radii and 0.7 Å of both atoms' shortest: none", "structure": {"cell_A": [[8.613, 0.0, 0.0], [-0.109, 12.122, 0.0], [0.0, 0.0, 64.0]], "symbols": "Se Se As As Se Se As As Se Se Se Se As As Se Se As As Se Se Se Se As As Se Se As As Se Se Se Se As As Se Se As As Se Se Se Se As As Se Se As As Se Se Se Se As As Se Se As As Se Se Se Se As As Se Se As As Se Se Se Se As As Se Se As As Se Se Se Se As As Se Se As As Se Se Se Se As As Se Se As As Se Se Se Mo Se Se Mo Se Se Mo Se Se Mo Se Se Mo Se Se Mo Se Se Mo Se Se Mo Se Se Mo Se Se Mo Se Se Mo Se Se Mo Se Se Mo Se Se Mo Se Se Mo Se Se Mo Se Se Mo Se Se Mo Se Se Mo Se Se Mo Se Se Mo Se Se Mo Se Se Mo Se Se Mo Se Se Mo Se Se Mo Se Se Mo Se Se Mo Se Se Mo Se Se Mo Se Se Mo Se Se Mo Se Se Mo Se Se Mo Se Se Mo Se Se Mo Se Se Mo Se Se Mo Se Se Mo Se Se Mo Se Se Mo Se Se Mo Se Se Mo Se Se Mo Se", "substrate_atoms": 100, "positions_from_the_learned_potential_A": [[2.31, 10.37, 7.41], [2.38, 4.96, 7.56], [3.85, 12.05, 8.26], [3.94, 3.3, 8.4], [0.33, 7.64, 8.46], [2.53, 1.57, 9.4], [1.75, 9.35, 9.49], [1.75, 6.02, 9.61], [0.17, 11.0, 10.32], [0.22, 4.33, 10.49], [4.12, 7.92, 12.39], [4.18, 1.18, 12.68], [2.62, 6.2, 13.24], [2.61, 2.86, 13.46], [1.81, 10.65, 13.5], [4.01, 4.59, 14.46], [0.4, 8.92, 14.51], [0.52, 0.13, 14.73], [1.97, 7.25, 15.29], [2.02, 1.86, 15.58], [2.17, 10.26, 17.38], [2.23, 4.88, 17.67], [3.68, 11.99, 18.23], [3.8, 3.2, 18.45], [0.18, 7.53, 18.5], [2.39, 1.47, 19.46], [1.59, 9.26, 19.5], [1.58, 5.93, 19.72], [0.02, 10.94, 20.28], [0.07, 4.2, 20.57], [4.12, 7.92, 22.37], [4.18, 1.18, 22.66], [2.62, 6.2, 23.22], [2.61, 2.86, 23.44], [1.81, 10.65, 23.49], [4.01, 4.59, 24.45], [0.4, 8.92, 24.49], [0.52, 0.13, 24.71], [1.97, 7.25, 25.27], [2.02, 1.86, 25.56], [2.38, 10.28, 27.46], [2.4, 4.96, 27.64], [3.89, 12.04, 28.26], [3.96, 3.25, 28.35], [0.36, 7.6, 28.69], [2.57, 1.53, 29.41], [1.82, 9.33, 29.6], [1.79, 5.91, 29.76], [0.27, 11.05, 30.34], [0.25, 4.16, 30.47], [6.62, 10.37, 7.41], [6.69, 4.96, 7.56], [8.16, 12.05, 8.26], [8.25, 3.3, 8.4], [4.64, 7.64, 8.46], [6.84, 1.57, 9.4], [6.05, 9.35, 9.49], [6.05, 6.02, 9.61], [4.48, 11.0, 10.32], [4.52, 4.33, 10.49], [8.43, 7.92, 12.39], [8.48, 1.18, 12.68], [6.92, 6.2, 13.24], [6.91, 2.86, 13.46], [6.11, 10.65, 13.5], [8.32, 4.59, 14.46], [4.71, 8.92, 14.51], [4.82, 0.13, 14.73], [6.28, 7.25, 15.29], [6.33, 1.86, 15.58], [6.48, 10.26, 17.38], [6.53, 4.88, 17.67], [7.99, 11.99, 18.23], [8.1, 3.2, 18.45], [4.49, 7.53, 18.5], [6.7, 1.47, 19.46], [5.9, 9.26, 19.5], [5.89, 5.93, 19.72], [4.33, 10.94, 20.28], [4.38, 4.2, 20.57], [8.43, 7.92, 22.37], [8.48, 1.18, 22.66], [6.92, 6.2, 23.22], [6.91, 2.86, 23.44], [6.11, 10.65, 23.49], [8.32, 4.59, 24.45], [4.71, 8.92, 24.49], [4.82, 0.13, 24.71], [6.28, 7.25, 25.27], [6.33, 1.86, 25.56], [6.66, 10.27, 27.5], [6.73, 4.95, 27.65], [8.19, 12.02, 28.26], [8.28, 3.24, 28.35], [4.67, 7.59, 28.71], [6.89, 1.52, 29.41], [6.09, 9.34, 29.65], [6.12, 5.91, 29.76], [4.51, 11.06, 30.36], [4.57, 4.18, 30.47], [4.84, 2.84, 56.59], [6.11, 4.3, 54.94], [4.84, 2.84, 53.29], [6.11, 4.27, 49.97], [4.84, 2.81, 48.31], [6.11, 4.27, 46.66], [4.83, 2.81, 43.39], [6.1, 4.28, 41.73], [4.83, 2.81, 40.08], [6.12, 4.27, 36.78], [4.84, 2.8, 35.13], [6.13, 4.27, 33.48], [5.6, 6.14, 56.59], [6.87, 7.61, 54.94], [5.6, 6.14, 53.29], [6.87, 7.58, 49.97], [5.59, 6.11, 48.31], [6.87, 7.58, 46.66], [5.58, 6.12, 43.39], [6.86, 7.58, 41.73], [5.58, 6.12, 40.08], [6.87, 7.57, 36.79], [5.6, 6.11, 35.13], [6.87, 7.57, 33.47], [6.35, 9.45, 56.59], [7.62, 10.91, 54.94], [6.35, 9.45, 53.29], [7.62, 10.88, 49.97], [6.35, 9.42, 48.31], [7.62, 10.88, 46.66], [6.34, 9.43, 43.39], [7.61, 10.89, 41.73], [6.34, 9.43, 40.08], [7.62, 10.88, 36.78], [6.35, 9.41, 35.14], [7.61, 10.88, 33.49], [1.72, 1.74, 56.59], [2.99, 3.2, 54.94], [1.72, 1.74, 53.29], [2.99, 3.17, 49.97], [1.72, 1.71, 48.31], [2.99, 3.17, 46.66], [1.71, 1.71, 43.39], [2.98, 3.18, 41.73], [1.71, 1.71, 40.08], [2.99, 3.16, 36.78], [1.72, 1.7, 35.13], [2.99, 3.16, 33.48], [2.47, 5.04, 56.59], [3.74, 6.5, 54.94], [2.47, 5.04, 53.29], [3.75, 6.47, 49.97], [2.47, 5.01, 48.31], [3.74, 6.48, 46.66], [2.46, 5.02, 43.39], [3.73, 6.48, 41.73], [2.46, 5.02, 40.08], [3.75, 6.47, 36.78], [2.48, 5.01, 35.13], [3.75, 6.47, 33.47], [3.23, 8.35, 56.59], [4.5, 9.81, 54.94], [3.23, 8.35, 53.29], [4.5, 9.78, 49.97], [3.23, 8.32, 48.31], [4.5, 9.78, 46.66], [3.22, 8.32, 43.39], [4.49, 9.79, 41.73], [3.22, 8.32, 40.08], [4.49, 9.77, 36.78], [3.22, 8.31, 35.13], [4.5, 9.77, 33.48], [3.98, 11.65, 56.59], [5.36, 0.99, 54.94], [3.98, 11.65, 53.29], [5.36, 0.96, 49.97], [3.98, 11.62, 48.31], [5.36, 0.97, 46.66], [3.97, 11.63, 43.39], [5.35, 0.97, 41.73], [3.97, 11.63, 40.08], [5.36, 0.96, 36.78], [3.98, 11.62, 35.12], [5.36, 0.97, 33.47], [7.21, 0.63, 56.59], [8.48, 2.1, 54.94], [7.21, 0.63, 53.29], [8.48, 2.07, 49.97], [7.21, 0.6, 48.31], [8.48, 2.07, 46.66], [7.2, 0.61, 43.39], [8.47, 2.07, 41.73], [7.2, 0.61, 40.08], [8.48, 2.06, 36.78], [7.21, 0.6, 35.13], [8.48, 2.06, 33.47], [7.96, 3.94, 56.59], [0.62, 5.4, 54.94], [7.96, 3.94, 53.29], [0.62, 5.37, 49.97], [7.96, 3.91, 48.31], [0.62, 5.37, 46.66], [7.95, 3.92, 43.39], [0.61, 5.38, 41.73], [7.95, 3.92, 40.08], [0.63, 5.37, 36.78], [7.97, 3.9, 35.13], [0.64, 5.38, 33.49], [0.11, 7.25, 56.59], [1.38, 8.71, 54.94], [0.11, 7.25, 53.29], [1.38, 8.68, 49.97], [0.1, 7.22, 48.31], [1.38, 8.68, 46.66], [0.09, 7.22, 43.39], [1.37, 8.69, 41.73], [0.09, 7.22, 40.08], [1.38, 8.68, 36.78], [0.11, 7.22, 35.13], [1.38, 8.68, 33.46], [0.86, 10.55, 56.59], [2.13, 12.01, 54.94], [0.86, 10.55, 53.29], [2.13, 11.98, 49.97], [0.86, 10.52, 48.31], [2.13, 11.99, 46.66], [0.85, 10.53, 43.39], [2.12, 11.99, 41.73], [0.85, 10.53, 40.08], [2.13, 11.98, 36.77], [0.86, 10.52, 35.12], [2.13, 11.98, 33.47]], "relaxed_positions_A": [[2.31, 10.37, 7.41], [2.38, 4.96, 7.56], [3.85, 12.05, 8.26], [3.94, 3.3, 8.4], [0.33, 7.64, 8.46], [2.53, 1.57, 9.4], [1.75, 9.35, 9.49], [1.75, 6.02, 9.61], [0.17, 11.0, 10.32], [0.22, 4.33, 10.49], [4.12, 7.92, 12.39], [4.18, 1.18, 12.68], [2.62, 6.2, 13.24], [2.61, 2.86, 13.46], [1.81, 10.65, 13.5], [4.01, 4.59, 14.46], [0.4, 8.92, 14.51], [0.52, 0.13, 14.73], [1.97, 7.25, 15.29], [2.02, 1.86, 15.58], [2.17, 10.26, 17.38], [2.23, 4.88, 17.67], [3.68, 11.99, 18.23], [3.8, 3.2, 18.45], [0.18, 7.53, 18.5], [2.39, 1.47, 19.46], [1.59, 9.26, 19.5], [1.58, 5.93, 19.72], [0.02, 10.94, 20.28], [0.07, 4.2, 20.57], [4.12, 7.92, 22.37], [4.18, 1.18, 22.66], [2.62, 6.2, 23.22], [2.61, 2.86, 23.44], [1.81, 10.65, 23.49], [4.01, 4.59, 24.45], [0.4, 8.92, 24.49], [0.52, 0.13, 24.71], [1.97, 7.25, 25.27], [2.02, 1.86, 25.56], [2.39, 10.24, 27.46], [2.39, 4.96, 27.67], [3.86, 12.03, 28.24], [3.95, 3.24, 28.34], [0.36, 7.58, 28.65], [2.57, 1.52, 29.41], [1.79, 9.31, 29.61], [1.76, 5.9, 29.79], [0.26, 11.05, 30.32], [0.24, 4.13, 30.48], [6.62, 10.37, 7.41], [6.69, 4.96, 7.56], [8.16, 12.05, 8.26], [8.25, 3.3, 8.4], [4.64, 7.64, 8.46], [6.84, 1.57, 9.4], [6.05, 9.35, 9.49], [6.05, 6.02, 9.61], [4.48, 11.0, 10.32], [4.52, 4.33, 10.49], [8.43, 7.92, 12.39], [8.48, 1.18, 12.68], [6.92, 6.2, 13.24], [6.91, 2.86, 13.46], [6.11, 10.65, 13.5], [8.32, 4.59, 14.46], [4.71, 8.92, 14.51], [4.82, 0.13, 14.73], [6.28, 7.25, 15.29], [6.33, 1.86, 15.58], [6.48, 10.26, 17.38], [6.53, 4.88, 17.67], [7.99, 11.99, 18.23], [8.1, 3.2, 18.45], [4.49, 7.53, 18.5], [6.7, 1.47, 19.46], [5.9, 9.26, 19.5], [5.89, 5.93, 19.72], [4.33, 10.94, 20.28], [4.38, 4.2, 20.57], [8.43, 7.92, 22.37], [8.48, 1.18, 22.66], [6.92, 6.2, 23.22], [6.91, 2.86, 23.44], [6.11, 10.65, 23.49], [8.32, 4.59, 24.45], [4.71, 8.92, 24.49], [4.82, 0.13, 24.71], [6.28, 7.25, 25.27], [6.33, 1.86, 25.56], [6.66, 10.23, 27.51], [6.73, 4.96, 27.67], [8.17, 12.01, 28.24], [8.27, 3.22, 28.34], [4.68, 7.57, 28.67], [6.89, 1.51, 29.42], [6.06, 9.32, 29.66], [6.1, 5.89, 29.79], [4.5, 11.07, 30.34], [4.57, 4.14, 30.48], [4.86, 2.83, 56.49], [6.13, 4.3, 54.83], [4.86, 2.83, 53.19], [6.13, 4.27, 49.87], [4.86, 2.8, 48.21], [6.13, 4.27, 46.55], [4.85, 2.81, 43.29], [6.12, 4.27, 41.63], [4.85, 2.81, 39.97], [6.12, 4.27, 36.78], [4.84, 2.81, 35.12], [6.13, 4.27, 33.48], [5.62, 6.14, 56.49], [6.89, 7.6, 54.83], [5.62, 6.14, 53.19], [6.89, 7.57, 49.87], [5.61, 6.11, 48.21], [6.89, 7.57, 46.55], [5.6, 6.12, 43.29], [6.88, 7.58, 41.63], [5.6, 6.12, 39.97], [6.87, 7.57, 36.79], [5.6, 6.12, 35.12], [6.87, 7.58, 33.46], [6.37, 9.45, 56.49], [7.64, 10.91, 54.83], [6.37, 9.45, 53.19], [7.64, 10.88, 49.87], [6.37, 9.42, 48.21], [7.64, 10.88, 46.55], [6.36, 9.42, 43.29], [7.63, 10.89, 41.63], [6.36, 9.42, 39.97], [7.62, 10.88, 36.78], [6.35, 9.41, 35.14], [7.6, 10.88, 33.49], [1.74, 1.73, 56.49], [3.01, 3.19, 54.83], [1.74, 1.73, 53.19], [3.01, 3.17, 49.87], [1.74, 1.7, 48.21], [3.01, 3.17, 46.55], [1.73, 1.71, 43.29], [3.0, 3.17, 41.63], [1.73, 1.71, 39.97], [3.0, 3.16, 36.78], [1.72, 1.7, 35.12], [2.99, 3.16, 33.47], [2.49, 5.04, 56.49], [3.76, 6.5, 54.83], [2.49, 5.04, 53.19], [3.77, 6.47, 49.87], [2.49, 5.01, 48.21], [3.76, 6.47, 46.55], [2.48, 5.01, 43.29], [3.75, 6.48, 41.63], [2.48, 5.01, 39.97], [3.75, 6.47, 36.78], [2.48, 5.01, 35.12], [3.75, 6.47, 33.46], [3.25, 8.34, 56.49], [4.52, 9.81, 54.83], [3.25, 8.34, 53.19], [4.52, 9.78, 49.87], [3.25, 8.31, 48.21], [4.52, 9.78, 46.55], [3.24, 8.32, 43.29], [4.51, 9.78, 41.63], [3.24, 8.32, 39.97], [4.49, 9.78, 36.78], [3.22, 8.31, 35.12], [4.51, 9.77, 33.48], [4.0, 11.65, 56.49], [5.38, 0.99, 54.83], [4.0, 11.65, 53.19], [5.38, 0.96, 49.87], [4.0, 11.62, 48.21], [5.38, 0.96, 46.55], [3.99, 11.63, 43.29], [5.37, 0.97, 41.63], [3.99, 11.63, 39.97], [5.36, 0.97, 36.78], [3.98, 11.62, 35.12], [5.36, 0.97, 33.46], [7.23, 0.63, 56.49], [8.5, 2.09, 54.83], [7.23, 0.63, 53.19], [8.5, 2.06, 49.87], [7.23, 0.6, 48.21], [8.5, 2.06, 46.55], [7.22, 0.61, 43.29], [8.49, 2.07, 41.63], [7.22, 0.61, 39.97], [8.49, 2.06, 36.78], [7.21, 0.6, 35.13], [8.48, 2.06, 33.47], [7.98, 3.94, 56.49], [0.64, 5.4, 54.83], [7.99, 3.94, 53.19], [0.64, 5.37, 49.87], [7.98, 3.91, 48.21], [0.64, 5.37, 46.55], [7.97, 3.91, 43.29], [0.63, 5.38, 41.63], [7.97, 3.91, 39.97], [0.63, 5.37, 36.78], [7.97, 3.9, 35.12], [0.63, 5.38, 33.48], [0.13, 7.24, 56.49], [1.4, 8.7, 54.83], [0.13, 7.24, 53.19], [1.4, 8.68, 49.87], [0.12, 7.21, 48.21], [1.4, 8.68, 46.55], [0.11, 7.22, 43.29], [1.39, 8.68, 41.63], [0.11, 7.22, 39.97], [1.38, 8.68, 36.78], [0.1, 7.22, 35.13], [1.38, 8.68, 33.46], [0.88, 10.55, 56.49], [2.15, 12.01, 54.83], [0.88, 10.55, 53.19], [2.15, 11.98, 49.87], [0.88, 10.52, 48.21], [2.15, 11.98, 46.55], [0.87, 10.52, 43.29], [2.14, 11.99, 41.63], [0.87, 10.52, 39.97], [2.13, 11.98, 36.78], [0.86, 10.52, 35.12], [2.13, 11.98, 33.46]], "largest_force_eV_per_A": 0.026}, "run_times": ["structure search with the learned potential PET-MAD and D3 (232 atoms): 343 s on 16 vCPUs (Intel Xeon).", "r²SCAN+rVV10 potentials and edges of a bulk crystal in our DFT code, 2 runs (6 to 20 atoms): 5 to 7 s each on 16 vCPUs (AMD EPYC).", "HSE06 band edges of a bulk crystal in our DFT code, 2 runs (6 to 20 atoms): 9 to 35 s each on 16 vCPUs (AMD EPYC).", "r²SCAN+rVV10 relaxation of a slab in our DFT code, 3 runs (100 to 232 atoms): 164 to 659 s each on 16 vCPUs (AMD EPYC, Intel Xeon).", "r²SCAN+rVV10 single point of a slab in our DFT code (232 atoms): 379 s on 60 vCPUs (AMD EPYC).", "r²SCAN+rVV10 single point of a slab in our DFT code, 2 runs (100 to 132 atoms): 113 to 177 s each on 16 vCPUs (AMD EPYC)."]}